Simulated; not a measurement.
{"reaction": "SnH3Cl + H2 → SnH4 + HCl", "what": "Hydrogenolysis in the gas: one H of H2 takes the place of Cl on Sn, and that leaves with the other.", "about": "One reaction of two uncharged molecules in the gas. The first is a precursor for atomic layer or chemical vapour deposition, a fragment of one or the product of its earlier exchanges, and the other a co-reactant, etchant, by-product or radical that it may meet. Such reactions run where doses overlap, and are only analogues of those on a surface. The reaction was listed by rule, so the same pair may react faster in another way, and its molecules may never have been made. Each is taken as a monomer, though some, such as BH3 and many of Al's, dimerise. Formulas show which atoms are joined, and no multiple bonds.", "method": {"program": "PySCF 2.15.1, in Gaussian basis sets with density fitting. Elements beyond Kr have scalar-relativistic core potentials, and lighter ones no relativity.", "search": "The learned potential OrbMol-v2 searched each molecule's shapes, conformers and spins. It sought the path from random guesses with the bonds half made, and by drawing the free molecules together, and followed each saddle down on both sides. Isomers of one complex are taken to interconvert freely.", "structures": "The lowest few forms of each molecule and the lowest path's saddles were relaxed in ωB97X-D3(BJ), in def2-TZVP with def2-SVP on C and H. So were that path's intermediates, and the reactants' complex and the deepest one where the potential binds them by over 34 kJ/mol, in one whole spin. That functional also gave the harmonic vibrations (by finite differences), the dipoles, the Mayer bond orders and the Hirshfeld charges, whose free atoms are spherical, spin-restricted Hartree–Fock ones.", "energies": "Single points on those structures in def2-TZVPD, with no counterpoise correction. ωB97M-V is the main method, and each molecule has the spin that is lowest in it. Open shells are unrestricted, and so is a singlet saddle, pair's complex or molecule with a partly filled d shell, where ωB97X-D3(BJ) finds that lower. Those states were tested for stability only in that functional, from which the others start. The d⁰ molecules of Cr, Ru and Os were tested too, unless a doubt says otherwise, but are taken as open shells only where all four functionals prefer that by 8 kJ/mol or more, since exact exchange favours it. Other singlet molecules are restricted and untested. r²SCAN has no exact exchange, and usually puts barriers too low. Spin–orbit coupling is left out, but for the levels of free O, OH and halogen atoms, which are from separate first-order PBE0 runs in our DFT code.", "CCSD(T)": "On restricted Hartree–Fock orbitals with a frozen core, in def2-TZVPP, plus MP2's change on going to def2-QZVPP. It isn't extrapolated to a complete basis. Transition metals' outer s and p shells, and the d shells of Ga to Br and In to I, are correlated in these valence bases with no counterpoise correction, which overbinds their saddles and complexes (by up to 26 kJ/mol, or 39%, in a few tests in MP2).", "thermal_terms": "Ideal gases at 1 bar, of rigid rotors with unscaled harmonic vibrations, each in one conformer. The entropy of modes under about 100 cm⁻¹ is damped by Grimme's formula. All the methods share these terms.", "rates": "Transition-state theory from the free reactants over each saddle, with Eckart's tunnelling. That is in series with their meeting, as hard spheres 5 Å across, and with the products' parting, by detailed balance with such a meeting (or for a single product, with its falling apart at kT/h). They're forward rates, in the limit of high pressure, with any complex in a steady state. An error of 10 kJ/mol changes one eightfold at 300 °C. The shared entropies' error can be tenfold too, and isn't in the spread."}, "known_errors": ["Against measurements on small molecules, ωB97M-V missed three of our five marks. Its reaction enthalpies are off by 7 kJ/mol on average (8%) in 27 cases with no transition metal, which passed, and by 20 (24%) in 14 with one, which missed. Its 16 rates of abstraction are off threefold on average, which passed. Its 12 other rates are off twentyfold, and their changes between like cases by 106%, which missed. The worst are its only two of transition metals: Ti(NMe2)4 with NH3 is ten million times too slow, for no known reason, and Fe(CO)4 with H2, which changes spin, 20,000 times too fast. Its 20 activation energies are off by 7 kJ/mol (42%), which missed. In that order CCSD(T), which lacks that Ti case, is off by 6%, 16%, elevenfold, eightfold and 21%. Four more cases have no calculated rate. Nearly all the rates are of silanes and germanes, and none is of Mo, W, Ru, Rh or Ir, nor of an exchange between centres, a silylation, an addition to an oxo or a transfer of O.", "In 47 random cases with a rate, most of them small, a separate search from other random starts gave one over ten times higher in 1 (2%), by 300,000 times, and over ten times lower in 2.", "DFT refines only the potential's lowest saddle for a stage, unless that fails. "], "molecules": {"SnH3Cl": {"spin": "singlet", "reacting_bonds": ["Sn–Cl 2.32 Å, order 0.94"], "charges_e": ["Sn +0.45"], "dipole_D": 2.55, "symmetry_number": 3}, "H2": {"spin": "singlet", "reacting_bonds": ["H–H 0.76 Å, order 1.00"], "dipole_D": 0.0, "symmetry_number": 2}, "SnH4": {"spin": "singlet", "reacting_bonds": ["Sn–H 1.70 Å, order 0.95"], "charges_e": ["Sn +0.35"], "dipole_D": 0.0, "symmetry_number": 12}, "HCl": {"spin": "singlet", "reacting_bonds": ["H–Cl 1.28 Å, order 0.99"], "dipole_D": 1.26, "symmetry_number": 1}}, "reaction_enthalpy_at_298_K_kJ_mol": {"ωB97M-V": 70.5, "PW6B95-D3(BJ)": 75.1, "PBE0-D3(BJ)": 70.2, "r²SCAN-D4": 76.6, "CCSD(T)": 71.7, "range": "6.4 kJ/mol, 9% of their mean size", "signs": "agree"}, "of_which_zero_point_kJ_mol": 3.7, "reaction_entropy_at_298_K_J_mol_K": 8.9, "ωB97M-V_reaction_free_energy_at_1_bar_kJ_mol": {"100 °C": 67.2, "200 °C": 66.7, "300 °C": 66.4, "400 °C": 66.2}, "paths": [{"whole_spin": "singlet", "tries": 192, "path": "The lowest found. A lower one may exist.", "stages": [{"saddle_between": "the reactants' complex and the products' complex, by descents in DFT", "imaginary_mode_cm-1": "1024i", "enthalpy_over_the_free_reactants_at_298_K_kJ_mol": {"ωB97M-V": 191.6, "PW6B95-D3(BJ)": 186.4, "PBE0-D3(BJ)": 174.8, "r²SCAN-D4": 174.3, "CCSD(T)": 196.2, "range": "21.9 kJ/mol, 12% of their mean size", "signs": "agree"}, "of_which_zero_point_kJ_mol": 7.4, "entropy_at_298_K_J_mol_K": -102.9, "parting": ["Sn–Cl 2.79 Å, order 0.44", "H–H 0.93 Å, order 0.47"], "forming": ["Sn–H 1.96 Å, order 0.40", "H–Cl 1.69 Å, order 0.33"], "other_bonds_between_the_two": ["Sn–H 2.11 Å, order 0.17"], "charge_on_the_first_reactants_atoms_e": -0.04, "structure_Å": "Sn 0.00 0.00 0.00; Cl 1.37 -1.42 -1.97; H -1.38 -0.33 -0.91; H 0.65 -1.13 1.07; H -0.21 1.50 0.81; H 1.37 0.98 -1.00; H 1.51 0.18 -1.47"}]}], "rates": {"°C": [100, 200, 300, 400], "log10_rate_constant_cm3_per_molecule_and_s": {"ωB97M-V": [-38.3, -32.6, -28.9, -26.2], "PW6B95-D3(BJ)": [-37.6, -32.0, -28.4, -25.8], "PBE0-D3(BJ)": [-35.9, -30.8, -27.3, -24.9], "r²SCAN-D4": [-35.9, -30.7, -27.3, -24.9], "CCSD(T)": [-38.9, -33.1, -29.3, -26.6], "range": [3.0, 2.4, 2.0, 1.7]}, "ωB97M-V_log10_chance_per_collision": [-29.5, -23.9, -20.2, -17.6], "ωB97M-V_limited_at_300_°C_by": "a saddle", "ωB97M-V_tunnelling_factor_at_the_highest_saddle": [2.1, 1.6, 1.3, 1.2]}, "run_times": ["search over shapes, conformers and spins, with the learned potential OrbMol-v2, 4 runs (2 to 5 atoms): 10 to 16 s each on 4 vCPUs (AMD EPYC, Intel Xeon).", "ωB97X-D3(BJ) relaxations and vibrations, and single points in four functionals, in PySCF, 4 runs (2 to 5 atoms): 8 to 69 s each on 4 vCPUs (AMD EPYC, Intel Xeon).", "search for a reaction's path, with the learned potential OrbMol-v2, 2 runs (7 atoms): 109 to 193 s each on 16 vCPUs (AMD EPYC).", "ωB97X-D3(BJ) saddle search and vibrations, and single points in four functionals, in PySCF (7 atoms): 480 s on 4 vCPUs (Intel Xeon).", "CCSD(T) in a triple-zeta basis, and MP2 in that and a quadruple-zeta one, in PySCF, 5 runs (2 to 7 atoms): 4 to 140 s each on 4 vCPUs (AMD EPYC, Intel Xeon)."]}